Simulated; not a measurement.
{"film": "amorphous InGaZnO₄", "defect": "an oxygen vacancy", "series": "Oxygen vacancies in amorphous InGaZnO₄, from site to site", "method": "Plane-wave PAW DFT in our DFT code, at the one k-point (¼, ¼, ¼) and at the film's own fixed lattice. r²SCAN found the structures, with the middle of a smooth cutoff at 330 eV in the searches and then at 540 eV. HSE06, DD-PBE0 and HISS are single points at those structures, at 510 eV. DD-PBE0 has 1/ε∞ = 0.276 of exact exchange, by the film's calculated ε∞, and HISS is a double range-separated hybrid. An even number of electrons was relaxed without spin, and then tested for a lower magnetic state in r²SCAN, but in the hybrids only at saddles with a narrow gap. \"HSE06, relaxed\" is no single point, but has each structure converged again in HSE06. At each charge DFT relaxed starting structures about the site, and for a full shell that stayed there a learned potential proposed more. The lowest form at the site was taken, which needn't be the lowest in the cell. Where hops were searched, it then settled, step by step, into any lower minimum that it reaches with its electrons kept, either over less than 0.2 eV or, if that minimum is no hop away, by a way no higher than its lowest hop. Values are for the settled form unless they say otherwise. A vacancy lies at that O site of the perfect film which is left over when all O are matched to those by the least movement, so it can move while trapped electrons stay on some of the same metals. An ionised one often settles at another site, and its main level then includes that move. Annealing, which wasn't done, would let an ionised one find lower sites and the glass close up further about it, and so raise its levels. A hop moves an O or H by over 1.5 Å to another site, or changes what an H is bonded to. It keeps any trapped electrons at every minimum and saddle on its way, and in r²SCAN has a barrier back of at least 0.15 eV. Its barrier is r²SCAN's highest saddle over the start, with no zero-point energy or correction for images. Where it has several, those within 0.1 eV of that one were tested too, and some lower ones, as where its prefactor is large. Its rate adds the waiting time over any of them that lengthens the wait by a quarter or more in some method. An untested one may still be the slowest. A rate is along that one way, and counts no time in any minimum but the start. A hop's end may fall further. A single hop may be undone, so these aren't the activation energies of diffusion. Climbing-image nudged elastic bands (NEBs) ran towards the likeliest neighbouring minima. A saddle was sought at each hump, and any that converged was relaxed down both sides, until saddles, or NEBs with no hump, joined the two ends, or a few rounds had run. The lowest hops found are given, with each sort of end in turn. Rates are from harmonic transition-state theory with quantum modes and no thermal expansion, times Skodje and Truhlar's tunnelling factor for a parabolic barrier. A prefactor is one saddle's rate divided by exp(−barrier/kT), so it includes the zero-point energy, which the barrier leaves out. Every method's rate has r²SCAN's prefactor, in which any other mode within 15 cm⁻¹ of zero counts as 15. The modes are the whole cell's, at the lower cutoff. Structures and charges are r²SCAN's. In, Ga and Zn count as bonded to O within 2.65, 2.35 and 2.5 Å, and to H within 2.45, 2.2 and 2.25. A bond to O is broken or made if it passes that by 0.15 Å on both sides. Coordinates are in Å from the O, the vacant site, the H or the middle of two H.", "film's_making": "The film is modelled by 8 cubic, periodic and stoichiometric cells of 168 atoms, with no surface and no hydrogen of their own. A learned potential cooled each from a melt, at 10 K/ps from 1,900 to 700 K, at no pressure. r²SCAN relaxed the cells to zero pressure, though a cube keeps a shear stress of about 1 GPa, and aged them: it put a vacancy (neutral, and +2) or a proton at each O, or a hydride beside each metal atom, relaxed, undid that and relaxed again, and kept any form that was over 0.04 eV lower with no O–O or metal–metal bond. A wider search can still find lower ones. A sputtered or ALD film isn't made so, and its structure may differ.", "known_errors": "At 34 sites r²SCAN's search was repeated with twice the effort and another seed. Of their 50 lowest barriers, 37 stayed within 0.05 eV. The rest moved by a median of 24%, and three several-fold, mostly as the defect began in another form. At the full cutoff and with opposite finite differences, 12 hops' r²SCAN prefactors moved by 0.08 of a decade (root mean square; 20%), but the harmonic approximation itself wasn't tested. Converged again in cells eight times as large, in r²SCAN at the lower cutoff, 61 barriers moved by 0.10 eV (root mean square; 12% of their mean), and most where the defect rearranges the film widely. Nine more had saddles whose filled level lay over r²SCAN's conduction edge or within 0.3 eV of it, and at least four of those ionised. Even with their electrons kept at the defect, the nine fell by 25% on average (17% in HSE06 at those structures), and two by over 75%. At the same structures, 31 r²SCAN barriers differed in VASP by 0.05 eV (root mean square; 6%). Against the RPA at the same structures, 36 barriers of defects with H were on average 12% lower in r²SCAN, and 7 to 8% in HSE06 and DD-PBE0, while HISS's scattered by 12%. For 24 of bare vacancies, the root mean square difference was 5% in HSE06 and DD-PBE0, 10% in r²SCAN and 14% in HISS. ", "lab_check": "We found no measured barrier or rate that is known to be this defect's, so these values are unchecked. Models of films' anneals and transistors' drift that were built on like calculations have missed their tests against measurements.", "cell": {"atoms": "In24 Ga24 Zn24 O96", "side_Å": 12.84, "film's_density_g/cm³": 5.84}, "site": "cell 5, site 80 (InZn3), an O that was chosen at random, apart from its cell's others", "charges": [{"charge": "+2", "start": {"vacant_O_site_in_the_perfect_film,_which_isn't_the_chosen_one": {"its_metals_(and_how_many_O_each_has)": "In at 2.08 Å (5 O), In at 2.11 Å (6 O), Zn at 2.18 Å (5 O), In at 2.21 Å (6 O)", "Bader_charge_e": -1.3, "electron's_potential_energy_over_the_mean_at_O_eV": 0.45}}, "search": "18 relaxations at neighbouring places, 31 NEBs and 29 saddles", "hops": [{"hop": "the vacancy moves", "saddles_on_the_way": 1, "film's_change": {"furthest_move": "O by 1.70 Å", "move_over_0.5_Å": "2 O", "bonds_broken": "1 In–O and 2 Zn–O", "bonds_made": "2 In–O"}, "saddle": {"its_unstable_mode_moves_most": "O", "moving_O's_metals": "Ga at 1.84 Å (4 O), In at 2.05 Å (5 O)", "atoms_within_3.5_Å_of_the_moving_O_xyz": "O 0.00 0.00 0.00; Ga -0.87 -0.42 -1.57; In 0.64 -0.01 1.94; O 2.08 1.40 0.94; In 0.88 2.46 -0.61; O -1.95 1.08 -1.61; Zn 1.45 -2.44 -0.03; O 2.09 1.15 -1.73; O -2.11 -1.82 -1.19; O 0.23 -0.78 -2.96; Ga 3.09 0.47 -0.29; Zn -1.43 -2.80 0.49; O 0.31 -2.81 1.64; O 3.03 -1.29 0.20; O -1.01 -0.52 3.19", "imaginary_wavenumber_cm⁻¹": 152}, "end": {"metals_about_the_emptied_site": "InGaZn2"}, "end_over_the_start_eV": {"r²SCAN": 0.58, "HSE06": 0.65, "DD-PBE0": 0.67, "HISS": 0.71, "HSE06, relaxed": 0.65}, "barrier_eV": {"r²SCAN": 0.82, "HSE06": 0.85, "DD-PBE0": 0.86, "HISS": 0.87, "HSE06, relaxed": 0.85}, "barrier's_range_across_methods": {"eV": 0.05, "percent_of_their_mean": 5}, "zero-point_change_eV": -0.01, "rates": {"100 °C": {"prefactor_THz": 12.0, "log10_of_the_rate_per_second": {"r²SCAN": 2.0, "HSE06": 1.6, "DD-PBE0": 1.5, "HISS": 1.4, "HSE06, relaxed": 1.6}, "range_in_decades": 0.6}, "250 °C": {"prefactor_THz": 12.0, "log10_of_the_rate_per_second": {"r²SCAN": 5.2, "HSE06": 4.9, "DD-PBE0": 4.8, "HISS": 4.7, "HSE06, relaxed": 4.9}, "range_in_decades": 0.4}, "400 °C": {"prefactor_THz": 12.0, "log10_of_the_rate_per_second": {"r²SCAN": 6.9, "HSE06": 6.7, "DD-PBE0": 6.6, "HISS": 6.6, "HSE06, relaxed": 6.7}, "range_in_decades": 0.3}}}, {"hop": "the vacancy moves", "saddles_on_the_way": 1, "film's_change": {"furthest_move": "O by 2.03 Å", "move_over_0.5_Å": "1 O and 1 Zn", "bonds_broken": "2 In–O and 1 Zn–O", "bonds_made": "2 In–O and 1 Zn–O"}, "saddle": {"its_unstable_mode_moves_most": "O", "moving_O's_metals": "Zn at 1.88 Å (4 O), In at 2.05 Å (5 O)", "atoms_within_3.5_Å_of_the_moving_O_xyz": "O 0.00 0.00 0.00; Zn -0.49 1.81 0.00; In 0.88 -1.82 -0.33; O 1.10 2.10 -1.29; O 2.26 -0.45 -1.47; O -0.60 -2.46 1.09; In 2.59 1.05 -0.03; In -2.28 -0.02 -1.86; O -2.35 1.71 -0.72; Zn -0.45 -1.44 2.72; In 1.15 0.77 -3.01; O -1.34 2.74 1.48; O -1.76 0.01 2.95", "imaginary_wavenumber_cm⁻¹": 211}, "end": {"metals_about_the_emptied_site": "In2Zn2"}, "end_over_the_start_eV": {"r²SCAN": -0.01, "HSE06": -0.06, "DD-PBE0": -0.08, "HISS": -0.17, "HSE06, relaxed": -0.06}, "barrier_eV": {"r²SCAN": 0.95, "HSE06": 0.97, "DD-PBE0": 0.96, "HISS": 0.93, "HSE06, relaxed": 0.96}, "barrier's_range_across_methods": {"eV": 0.04, "percent_of_their_mean": 4}, "zero-point_change_eV": 0.03, "rates": {"100 °C": {"prefactor_THz": 1.0, "log10_of_the_rate_per_second": {"r²SCAN": -0.8, "HSE06": -1.0, "DD-PBE0": -1.0, "HISS": -0.5, "HSE06, relaxed": -1.0}, "range_in_decades": 0.5}, "250 °C": {"prefactor_THz": 1.2, "log10_of_the_rate_per_second": {"r²SCAN": 2.9, "HSE06": 2.8, "DD-PBE0": 2.8, "HISS": 3.1, "HSE06, relaxed": 2.8}, "range_in_decades": 0.4}, "400 °C": {"prefactor_THz": 1.3, "log10_of_the_rate_per_second": {"r²SCAN": 5.0, "HSE06": 4.9, "DD-PBE0": 4.9, "HISS": 5.2, "HSE06, relaxed": 4.9}, "range_in_decades": 0.3}}}, {"hop": "the vacancy moves", "saddles_on_the_way": 2, "film's_change": {"furthest_move": "O by 3.17 Å", "move_over_0.5_Å": "7 O, 2 In and 3 Zn", "bonds_broken": "4 In–O and 4 Zn–O", "bonds_made": "2 In–O and 3 Zn–O"}, "saddle": {"its_unstable_mode_moves_most": "O", "moving_O's_metals": "In at 2.02 Å (5 O), In at 2.05 Å (5 O), Zn at 2.07 Å (5 O)", "atoms_within_3.5_Å_of_the_moving_O_xyz": "O 0.00 0.00 0.00; In 1.59 -1.11 0.57; In -1.67 0.38 -1.14; Zn 0.27 1.84 0.91; O 1.67 0.79 1.89; O -1.54 2.17 0.09; O 0.00 -0.07 -2.80; In 1.77 1.05 -2.08; O 1.29 -2.36 -1.22; Zn -1.81 -2.22 0.77; O -2.63 -1.40 -0.83; O 1.97 2.37 -0.43; O 3.20 -0.14 -0.33", "imaginary_wavenumber_cm⁻¹": 144}, "end": {"metals_about_the_emptied_site": "InZn3"}, "end_over_the_start_eV": {"r²SCAN": 0.89, "HSE06": 0.8, "DD-PBE0": 0.78, "HISS": 0.71, "HSE06, relaxed": 0.8}, "barrier_eV": {"r²SCAN": 1.25, "HSE06": 1.24, "DD-PBE0": 1.23, "HISS": 1.22, "HSE06, relaxed": 1.19}, "barrier's_range_across_methods": {"eV": 0.06, "percent_of_their_mean": 5}, "zero-point_change_eV": 0.01, "rates": {"100 °C": {"prefactor_THz": 11.0, "log10_of_the_rate_per_second": {"r²SCAN": -3.9, "HSE06": -3.7, "DD-PBE0": -3.5, "HISS": -3.5, "HSE06, relaxed": -3.1}, "range_in_decades": 0.8}, "250 °C": {"prefactor_THz": 12.0, "log10_of_the_rate_per_second": {"r²SCAN": 1.0, "HSE06": 1.2, "DD-PBE0": 1.3, "HISS": 1.3, "HSE06, relaxed": 1.6}, "range_in_decades": 0.6}, "400 °C": {"prefactor_THz": 13.0, "log10_of_the_rate_per_second": {"r²SCAN": 3.7, "HSE06": 3.9, "DD-PBE0": 3.9, "HISS": 4.0, "HSE06, relaxed": 4.2}, "range_in_decades": 0.5}}}]}, {"charge": "0", "start": {"vacant_O_site_in_the_perfect_film": {"its_metals_(and_how_many_O_each_has)": "Zn at 1.93 Å (4 O), Zn at 2.01 Å (5 O), Zn at 2.02 Å (5 O), In at 2.16 Å (5 O)", "Bader_charge_e": -1.27, "electron's_potential_energy_over_the_mean_at_O_eV": 0.14}, "trapped_electrons": {"of_the_highest_filled_level": "In with 3 O has 21% (and gains 0.74 e), Zn with 3 O has 11% (and gains 0.27 e), Zn with 4 O has 7% (and gains 0.14 e)", "closest_of_those_metals": "In–Zn at 2.65 Å, against 2.96 in the perfect film"}}, "search": "12 relaxations at neighbouring places, 13 NEBs and 14 saddles", "ionising": "It can give electrons to the conduction band. In r²SCAN the lowest such way found has its top 0.34 eV over the start. That is only an upper bound, and has no rate, since the band lies well over its true edge at this k-point.", "hops": [{"hop": "the O about it rearrange, while its electrons stay on the same two metals", "saddles_on_the_way": 1, "film's_change": {"furthest_move": "O by 1.52 Å", "move_over_0.5_Å": "1 O", "bonds_broken": "1 In–O", "bonds_made": "1 Zn–O"}, "saddle": {"its_unstable_mode_moves_most": "O", "moving_O's_metals": "Zn at 1.90 Å (4 O), In at 2.09 Å (3 O), In at 2.12 Å (6 O)", "atoms_within_3.5_Å_of_the_moving_O_xyz": "O 0.00 0.00 0.00; Zn 0.67 0.83 1.57; In -2.05 -0.37 0.20; In 1.65 -0.10 -1.33; O 2.26 1.35 0.33; O 0.13 -1.31 -2.40; Zn -1.60 2.15 -0.78; O -2.30 0.61 -1.78; O 1.77 -0.61 2.41; O 1.01 1.20 -2.97; O 3.14 -1.18 0.11; O -2.28 -2.48 0.13; In 1.92 -2.52 1.19; O -0.48 1.87 2.82; In -0.93 0.20 -3.35", "imaginary_wavenumber_cm⁻¹": 108}, "end": {"trapped_electrons": {"of_the_highest_filled_level": "In with 3 O has 28% (and gains 0.83 e), Zn with 4 O has 5% (and gains 0.12 e)", "closest_of_those_metals": "In–Zn at 3.17 Å, against 3.94 in the perfect film"}, "metals_about_the_emptied_site": "In3Zn"}, "end_over_the_start_eV": {"r²SCAN": 0.1, "HSE06": 0.19, "DD-PBE0": 0.22, "HISS": 0.32, "HSE06, relaxed": 0.18}, "barrier_eV": {"r²SCAN": 0.31, "HSE06": 0.33, "DD-PBE0": 0.34, "HISS": 0.35, "HSE06, relaxed": 0.33}, "barrier's_range_across_methods": {"eV": 0.04, "percent_of_their_mean": 13}, "zero-point_change_eV": 0.0, "rates": {"100 °C": {"prefactor_THz": 4.2, "log10_of_the_rate_per_second": {"r²SCAN": 8.4, "HSE06": 8.2, "DD-PBE0": 8.0, "HISS": 7.8, "HSE06, relaxed": 8.2}, "range_in_decades": 0.6}, "250 °C": {"prefactor_THz": 4.5, "log10_of_the_rate_per_second": {"r²SCAN": 9.7, "HSE06": 9.5, "DD-PBE0": 9.4, "HISS": 9.2, "HSE06, relaxed": 9.5}, "range_in_decades": 0.4}, "400 °C": {"prefactor_THz": 4.6, "log10_of_the_rate_per_second": {"r²SCAN": 10.3, "HSE06": 10.2, "DD-PBE0": 10.1, "HISS": 10.0, "HSE06, relaxed": 10.2}, "range_in_decades": 0.3}}, "notes": ["At the end, in r²SCAN, the highest filled level lies over the conduction edge or within 0.3 eV of it, so in a larger cell the band may take its electrons.", "In HISS there is little or no barrier back, so the end wouldn't last."]}]}], "note_on_the_runs": "A run of rough relaxations has up to four, with the time of all and the steps of the longest.", "run_times": ["rough r²SCAN relaxations of a search, in our DFT code, 9 runs (167 atoms): 190 to 406 s each on 8 vCPUs (AMD EPYC, Intel Xeon).", "rough r²SCAN bands, with their saddles and descents, in our DFT code, 44 runs (167 atoms): 100 to 2,074 s each on 8 vCPUs (AMD EPYC, Intel Xeon).", "r²SCAN saddle search and single point, in our DFT code, 5 runs (167 atoms): 205 to 350 s each on 8 vCPUs (AMD EPYC, Intel Xeon).", "single points in HSE06, DD-PBE0, HISS, with the search for lower states, in our DFT code, 5 runs (167 atoms): 38 to 91 s each on one H100.", "HSE06 saddle search and single point, in our DFT code (167 atoms): 32 s on one H100.", "r²SCAN relaxation and single point, in our DFT code, 4 runs (167 atoms): 205 to 295 s each on 8 vCPUs (AMD EPYC).", "single points in HSE06, DD-PBE0, HISS, with the search for lower states, in our DFT code, 3 runs (167 atoms): 36 to 40 s each on one H200.", "HSE06 relaxation and single point, in our DFT code, 4 runs (167 atoms): 19 to 30 s each on one H200.", "the whole cell's rough r²SCAN force constants, by finite differences, in our DFT code, 5 runs (167 atoms): 171 to 192 s each on one H200.", "HSE06 saddle search and single point, in our DFT code, 3 runs (167 atoms): 30 to 57 s each on one H200.", "the whole cell's rough r²SCAN force constants, by finite differences, in our DFT code (167 atoms): 178 s on one H100."]}